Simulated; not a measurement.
{"material": "Pnma NiSi(001) on 4H SiC(11-20)", "family": "metals on semiconductors and insulators", "design": {"substrate": "SiC 4H", "film": "NiSi", "fit": 1}, "method": "One abrupt interface between two stoichiometric slabs in vacuum, at 0 K, with the film strained to the substrate. Indices are on the axes of each space group's standard setting. Each crystal was relaxed beforehand in r²SCAN+rVV10 in VASP. The learned potential PET-MAD ranked its faces and endings, and with D3 chose the arrangement, and but for magnetic metals and some other magnets set the film's thinning and inner displacements and each slab's far face, which DFT holds as they are. r²SCAN+rVV10 in our DFT code (PAW, 480 eV, dipole correction) relaxed up to 6 Å on each side of the interface, and the same atoms of each slab alone, for up to three pairs of endings. The values are those of the pair with the highest work of separation less the cost of its two cuts, which is the potential's less what the bare slabs gain in DFT. Band edges are those of the unstrained bulk crystals in HSE06, plus any spin–orbit shift from r²SCAN in VASP, lined up by the atoms' potentials in each slab's middle, and followed to the interface along any field there.", "check_against_measurements": {"summary": "The barriers were compared with published measurements on 249 pairs, whatever face was measured and with a pair's two barriers related by its measured gap, and were 0.45 eV off for electrons and 0.53 for holes (root mean square), with the largest misses on wide gaps. Their differences between two substrates under one metal beat predicting none, though for electrons only narrowly without the gaps of over 5 eV, but those between two metals on one substrate didn't: they were 0.44 eV off against 0.38, though 70% of those measured at 0.2 eV or more had the right sign. The works were compared with those of 62 pairs, mostly from liquid drops on ceramics or glass and then raised by 28% (the median by which the solid metals' calculated surface energies exceed their liquids' measured surface tensions), and were 0.76 J/m² too high on average, most of all on nitrides, SiC and diamond, and their differences were worse than predicting none (1.04 against 0.54 J/m²). The dipole is unchecked. Where two metals' barriers were calculated to differ by 0.65 eV or more, the measured difference was typically a third of that, so a ranking of metals is the calculation's, and may not hold in real contacts. The 25 electron barriers that were calculated at 0.6 eV or less, with 1.5 eV or more for holes, were 0.5 eV too low on average. About a fifth of the library was added after this comparison: most of its magnets, ordered alloys and semimetals, every crystal of over 24 atoms, and those with Pr, Nd or a noble gas. Eleven electron barriers with those metals, seven of them Cr's, were then 0.77 eV off, or 0.43 without Cr on BN, which was 2.2 eV too low. Three more were stopped unfinished.", "properties": {"electron barrier": {"bar": "missed, with an error in a change of substrate of 0.63 eV, against a bar of 0.40 and 1.31 for predicting no change", "least_change_taken_as_resolved": "0.65 eV"}, "hole barrier": {"bar": "missed, with an error in a change of substrate of 0.80 eV, against a bar of 0.40 and 1.71 for predicting no change", "least_change_taken_as_resolved": "0.8 eV"}}, "failed": {"a barrier's change between two metals on one substrate": "an error of 0.44 eV, against a bar of 0.40 and 0.38 for predicting no change", "work of separation": "an error in a change of 1.04 J/m², against a bar of 0.45 and 0.54 for predicting no change"}}, "known_limit": "Against measurements of liquid metals on crystals with a gap, this method's works of separation did worse than predicting no change. They are those of ideal, clean faces, and can be many times the measured ones, above all on diamond, SiC and nitrides.", "warnings": ["Nothing tests how far the two crystals would react in time, or whether this interface could be grown. Other faces, endings or oxygen contents can give very different values."], "caution": "Some of these results are doubtful; see the notes after them.", "substrate": {"formula": "SiC", "space_group": "P6_3mc (4H)", "lattice_lengths_A": [3.074, 3.074, 10.063], "face": "(11-20)", "cells_in_the_ending": 1, "outer_planes_before_relaxing": "Si₄C₄, Si₄C₄ at 1.5 Å", "on_the_relaxed_bare_face": "each element's outermost atom lies at a depth of 0.0 Å for C and 0.2 Å for Si", "hse06_gap_eV": 3.14, "r2scan_rvv10_gap_without_spin_orbit_coupling_eV": 2.57, "spin_orbit_coupling_included": false, "bare_ionisation_energy_eV": 6.57, "bare_electron_affinity_eV": 3.43}, "film": {"formula": "NiSi", "space_group": "Pnma", "lattice_lengths_A": [5.109, 3.329, 5.567], "face": "(001)", "cells_in_the_ending": 1, "outer_planes_before_relaxing": "Si, Ni at 0.6 Å, Ni at 1.3 Å, Si at 1.9 Å", "on_the_relaxed_bare_face": "each element's outermost atom lies at a depth of 0.0 Å for Si and 0.6 Å for Ni", "note": "The lattice lengths are the unstrained crystal's, and the bare levels the strained film's.", "bare_work_function_eV": 4.5}, "fit": "3 cells of NiSi(001) on 1 of SiC(11-20), with [100] along [1-100], in 53.6 Å² and 156 atoms; the film is strained by +4.2% and +0.8% in the plane and −2.5% along its normal", "values": {"electron_barrier_eV": 1.49, "hole_barrier_eV": 1.65, "work_of_separation_J_per_m2": 3.15, "shortest_distance_across_A": 1.82, "interface_dipole_eV": -0.42}, "standard_errors": {}, "definitions": {"electron_barrier_eV": "The substrate's conduction edge less the Fermi level.", "hole_barrier_eV": "The Fermi level less the substrate's valence edge.", "work_of_separation_J_per_m2": "The energy to part the interface into two relaxed slabs, with the film still strained.", "shortest_distance_across_A": "The shortest distance between an atom of the substrate and one of the film.", "interface_dipole_eV": "How far joining raises the film's levels against the substrate's, from where a common vacuum level puts them."}, "search": ["the learned potential PET-MAD, with D3's dispersion, relaxed 32 placings, and has a work of separation of 3.24 J/m² for this one", "SiC ends, before relaxing and in one cell of its face, in Si₄C₄, Si₄C₄ at 1.5 Å", "NiSi ends, before relaxing and in one cell of its face, in Si, Ni at 0.6 Å, Ni at 1.3 Å, Si at 1.9 Å"], "other_endings": [], "bonding": "shortest distance across 1.82 Å (Si–C, the film's atom first); contacts within 1.17 times their covalent radii and 0.7 Å of both atoms' shortest: Si–C 5.6 per nm² at 1.82–1.89 Å, Ni–C 1.9 per nm² at 2.09 Å, Ni–Si 7.5 per nm² at 2.27–2.51 Å", "structure": {"cell_A": [[5.324, 0.0, 0.0], [0.0, 10.063, 0.0], [0.0, 0.0, 44.8]], "symbols": "Si Si Si Si C C C C Si Si Si Si C C C C Si Si Si Si C C C C Si Si Si Si C C C C Si Si Si Si C C C C Si Si Si Si C C C C Si Si Si Si C C C C Si Si Si Si C C C C Si Si Si Si C C C C Si Si Si Si C C C C Si Si Si Si C C C C Si Si Si Si C C C C Si Ni Ni Si Si Ni Ni Si Si Ni Ni Si Si Ni Ni Si Si Ni Ni Si Si Ni Ni Si Si Ni Ni Si Si Ni Ni Si Si Ni Ni Si Si Ni Ni Si Si Ni Ni Si Si Ni Ni Si Si Ni Ni Si Si Ni Ni Si Si Ni Ni Si", "substrate_atoms": 96, "positions_from_the_learned_potential_A": [[2.85, 0.12, 7.43], [2.47, 5.15, 7.43], [1.08, 2.62, 7.45], [4.24, 7.65, 7.46], [2.64, 1.85, 7.19], [2.68, 6.88, 7.19], [0.9, 4.35, 7.27], [4.42, 9.38, 7.27], [0.02, 10.05, 8.7], [5.3, 5.02, 8.7], [3.54, 2.51, 8.68], [1.78, 7.54, 8.68], [5.3, 1.87, 8.72], [0.02, 6.9, 8.72], [3.55, 4.39, 8.72], [1.77, 9.42, 8.72], [2.67, 10.06, 10.29], [2.65, 5.03, 10.29], [0.88, 2.52, 10.29], [4.44, 7.55, 10.29], [2.66, 1.89, 10.26], [2.66, 6.92, 10.26], [0.87, 4.41, 10.27], [4.45, 9.44, 10.28], [0.0, 10.06, 11.81], [5.32, 5.03, 11.81], [3.55, 2.51, 11.81], [1.78, 7.54, 11.81], [5.32, 1.88, 11.81], [0.0, 6.91, 11.81], [3.55, 4.41, 11.81], [1.78, 9.44, 11.81], [2.66, 10.06, 13.35], [2.66, 5.03, 13.35], [0.89, 2.52, 13.35], [4.44, 7.55, 13.35], [2.66, 1.88, 13.35], [2.66, 6.92, 13.35], [0.89, 4.41, 13.35], [4.44, 9.44, 13.35], [0.0, 10.06, 14.88], [0.0, 5.03, 14.88], [3.55, 2.52, 14.88], [1.77, 7.55, 14.88], [0.0, 1.88, 14.88], [0.0, 6.92, 14.88], [3.55, 4.41, 14.88], [1.77, 9.44, 14.88], [2.66, 10.06, 16.42], [2.66, 5.03, 16.42], [0.89, 2.52, 16.42], [4.44, 7.55, 16.42], [2.66, 1.88, 16.42], [2.66, 6.92, 16.42], [0.89, 4.41, 16.42], [4.44, 9.44, 16.42], [0.0, 10.06, 17.96], [0.0, 5.03, 17.96], [3.55, 2.52, 17.96], [1.77, 7.55, 17.96], [0.0, 1.88, 17.96], [0.0, 6.92, 17.96], [3.55, 4.41, 17.96], [1.77, 9.44, 17.96], [2.66, 0.0, 19.48], [2.67, 5.03, 19.5], [0.89, 2.52, 19.48], [4.43, 7.54, 19.49], [2.66, 1.89, 19.5], [2.66, 6.91, 19.5], [0.89, 4.41, 19.5], [4.43, 9.43, 19.48], [5.31, 10.05, 21.0], [0.02, 5.03, 21.05], [3.55, 2.52, 21.04], [1.76, 7.55, 21.03], [5.32, 1.88, 21.0], [5.32, 6.91, 21.04], [3.57, 4.41, 21.03], [1.76, 9.44, 21.01], [2.64, 0.02, 22.53], [2.7, 5.03, 22.57], [0.89, 2.52, 22.51], [4.42, 7.52, 22.59], [2.66, 1.9, 22.6], [2.65, 6.9, 22.57], [0.93, 4.4, 22.59], [4.39, 9.41, 22.52], [5.29, 10.03, 23.98], [0.09, 5.04, 24.18], [3.52, 2.58, 24.18], [1.69, 7.54, 24.05], [5.28, 1.86, 24.0], [5.27, 6.91, 24.13], [3.64, 4.46, 24.09], [1.7, 9.41, 23.97], [5.09, 9.22, 37.61], [1.26, 7.55, 37.31], [3.99, 7.54, 36.65], [2.36, 9.22, 36.22], [0.43, 7.54, 35.17], [4.1, 9.22, 34.69], [1.47, 9.22, 34.01], [3.15, 7.54, 33.46], [5.05, 9.22, 32.54], [1.41, 7.54, 32.0], [4.07, 7.54, 31.3], [2.38, 9.22, 30.76], [0.46, 7.51, 29.88], [4.15, 9.19, 29.25], [1.5, 9.04, 28.62], [3.2, 7.53, 27.98], [5.18, 9.02, 27.02], [1.55, 7.32, 26.42], [4.09, 7.47, 25.75], [2.48, 9.43, 25.68], [5.09, 2.51, 37.61], [1.26, 0.84, 37.31], [3.99, 0.84, 36.65], [2.36, 2.51, 36.22], [0.43, 0.84, 35.17], [4.1, 2.51, 34.69], [1.47, 2.51, 34.01], [3.15, 0.84, 33.46], [5.05, 2.51, 32.54], [1.41, 0.83, 32.0], [4.07, 0.83, 31.3], [2.38, 2.51, 30.76], [0.5, 0.81, 29.75], [4.12, 2.58, 29.29], [1.45, 2.62, 28.65], [3.18, 0.78, 28.07], [5.02, 2.71, 27.23], [1.23, 0.78, 27.01], [4.34, 0.73, 25.87], [1.06, 2.36, 25.39], [5.09, 5.87, 37.61], [1.26, 4.19, 37.31], [3.99, 4.19, 36.65], [2.36, 5.87, 36.22], [0.43, 4.19, 35.17], [4.1, 5.87, 34.69], [1.47, 5.87, 34.01], [3.15, 4.19, 33.46], [5.05, 5.86, 32.54], [1.41, 4.19, 32.0], [4.07, 4.19, 31.3], [2.38, 5.87, 30.76], [0.49, 4.25, 29.87], [4.11, 5.85, 29.26], [1.41, 5.91, 28.58], [3.0, 4.33, 27.96], [4.93, 5.83, 27.1], [1.14, 4.4, 26.37], [2.91, 2.55, 26.53], [2.98, 5.39, 25.6]], "relaxed_positions_A": [[2.85, 0.12, 7.43], [2.47, 5.15, 7.43], [1.08, 2.62, 7.45], [4.24, 7.65, 7.46], [2.64, 1.85, 7.19], [2.68, 6.88, 7.19], [0.9, 4.35, 7.27], [4.42, 9.38, 7.27], [0.02, 10.05, 8.7], [5.3, 5.02, 8.7], [3.54, 2.51, 8.68], [1.78, 7.54, 8.68], [5.3, 1.87, 8.72], [0.02, 6.9, 8.72], [3.55, 4.39, 8.72], [1.77, 9.42, 8.72], [2.67, 10.06, 10.29], [2.65, 5.03, 10.29], [0.88, 2.52, 10.29], [4.44, 7.55, 10.29], [2.66, 1.89, 10.26], [2.66, 6.92, 10.26], [0.87, 4.41, 10.27], [4.45, 9.44, 10.28], [0.0, 10.06, 11.81], [5.32, 5.03, 11.81], [3.55, 2.51, 11.81], [1.78, 7.54, 11.81], [5.32, 1.88, 11.81], [0.0, 6.91, 11.81], [3.55, 4.41, 11.81], [1.78, 9.44, 11.81], [2.66, 10.06, 13.35], [2.66, 5.03, 13.35], [0.89, 2.52, 13.35], [4.44, 7.55, 13.35], [2.66, 1.88, 13.35], [2.66, 6.92, 13.35], [0.89, 4.41, 13.35], [4.44, 9.44, 13.35], [0.0, 10.06, 14.88], [0.0, 5.03, 14.88], [3.55, 2.52, 14.88], [1.77, 7.55, 14.88], [0.0, 1.88, 14.88], [0.0, 6.92, 14.88], [3.55, 4.41, 14.88], [1.77, 9.44, 14.88], [2.66, 10.06, 16.42], [2.66, 5.03, 16.42], [0.89, 2.52, 16.42], [4.44, 7.55, 16.42], [2.66, 1.88, 16.42], [2.66, 6.92, 16.42], [0.89, 4.41, 16.42], [4.44, 9.44, 16.42], [0.0, 10.06, 17.96], [0.0, 5.03, 17.96], [3.55, 2.52, 17.96], [1.77, 7.55, 17.96], [0.0, 1.88, 17.96], [0.0, 6.92, 17.96], [3.55, 4.41, 17.96], [1.77, 9.44, 17.96], [2.66, 0.0, 19.49], [2.67, 5.03, 19.5], [0.89, 2.52, 19.48], [4.43, 7.55, 19.5], [2.66, 1.89, 19.5], [2.66, 6.92, 19.5], [0.9, 4.41, 19.5], [4.43, 9.44, 19.49], [5.31, 10.06, 21.01], [0.02, 5.04, 21.05], [3.56, 2.52, 21.04], [1.76, 7.55, 21.04], [5.33, 1.89, 21.0], [5.31, 6.92, 21.04], [3.57, 4.41, 21.03], [1.76, 9.45, 21.02], [2.63, 0.02, 22.55], [2.71, 5.04, 22.57], [0.91, 2.54, 22.49], [4.41, 7.54, 22.59], [2.67, 1.9, 22.6], [2.64, 6.91, 22.58], [0.94, 4.41, 22.59], [4.38, 9.42, 22.54], [5.26, 10.06, 24.03], [0.1, 5.04, 24.18], [3.55, 2.57, 24.18], [1.67, 7.55, 24.07], [5.3, 1.88, 23.96], [5.27, 6.91, 24.12], [3.65, 4.46, 24.1], [1.68, 9.42, 24.0], [5.11, 9.2, 37.69], [1.29, 7.52, 37.39], [4.01, 7.52, 36.73], [2.39, 9.2, 36.3], [0.45, 7.52, 35.25], [4.12, 9.19, 34.77], [1.5, 9.19, 34.09], [3.17, 7.52, 33.53], [5.07, 9.19, 32.62], [1.43, 7.51, 32.08], [4.09, 7.52, 31.38], [2.41, 9.19, 30.83], [0.46, 7.47, 29.93], [4.17, 9.21, 29.32], [1.53, 9.02, 28.71], [3.22, 7.51, 28.04], [5.23, 8.95, 27.15], [1.59, 7.29, 26.44], [4.15, 7.52, 25.78], [2.41, 9.43, 25.72], [5.11, 2.49, 37.69], [1.29, 0.81, 37.39], [4.01, 0.81, 36.73], [2.39, 2.49, 36.3], [0.45, 0.81, 35.25], [4.12, 2.49, 34.77], [1.5, 2.49, 34.09], [3.17, 0.81, 33.53], [5.07, 2.48, 32.62], [1.43, 0.81, 32.08], [4.09, 0.81, 31.38], [2.41, 2.48, 30.83], [0.53, 0.8, 29.83], [4.17, 2.52, 29.41], [1.47, 2.59, 28.69], [3.12, 0.82, 28.16], [4.94, 2.65, 27.28], [1.19, 0.76, 27.06], [4.28, 0.56, 26.0], [0.96, 2.34, 25.42], [5.11, 5.84, 37.69], [1.29, 4.16, 37.39], [4.01, 4.16, 36.73], [2.39, 5.84, 36.3], [0.45, 4.16, 35.25], [4.12, 5.84, 34.77], [1.5, 5.84, 34.09], [3.17, 4.16, 33.53], [5.07, 5.84, 32.62], [1.43, 4.16, 32.08], [4.09, 4.16, 31.38], [2.41, 5.84, 30.83], [0.52, 4.22, 29.93], [4.12, 5.79, 29.31], [1.44, 5.89, 28.62], [3.0, 4.24, 27.95], [4.91, 5.8, 27.12], [1.12, 4.38, 26.37], [2.87, 2.49, 26.41], [2.98, 5.36, 25.62]], "largest_force_eV_per_A": 0.056}, "notes_on_the_results": {"warnings": ["The joined cell has rearranged, moving an atom of Ni in NiSi by 2.1 Å, and another search could end elsewhere."]}, "run_times": ["structure search with the learned potential PET-MAD and D3 (156 atoms): 397 s on 16 vCPUs (Intel Xeon).", "r²SCAN+rVV10 potentials and edges of a bulk crystal in our DFT code (8 atoms): 9 s on 16 vCPUs (AMD EPYC).", "HSE06 band edges of a bulk crystal in our DFT code (8 atoms): 6 s on 16 vCPUs (AMD EPYC).", "r²SCAN+rVV10 relaxation of a slab in our DFT code, 3 runs (60 to 156 atoms): 66 to 226 s each on 16 vCPUs (AMD EPYC, Intel Xeon).", "r²SCAN+rVV10 single point of a slab in our DFT code, 3 runs (60 to 156 atoms): 57 to 299 s each on 16 vCPUs (AMD EPYC, Intel Xeon)."]}